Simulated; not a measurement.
{"material": "amorphous Si₈₄Al₁₀Sc₆ oxynitride with 9% N", "family": "silicate, aluminate and oxynitride glasses", "design": {"Al": 10, "Mg": 0, "Sr": 0, "La": 0, "Y": 0, "Sc": 6, "Ta": 0, "Ti": 0, "nitrogen": 9}, "nominal_atomic_percent": {"Si": 29.61, "Al": 3.52, "Sc": 2.12, "O": 58.93, "N": 5.83}, "method": "One small cell of this glass, which a learned potential quenched from the melt. r²SCAN in the DFT code relaxed the atoms without spin, in a cell whose volume the potential had set, and HSE06 was run on the result. A gap lies between a cell's highest filled and lowest empty levels at Γ, so tail and defect states count. The formation energy is from the elements' crystals and O₂ and N₂ molecules, with no correction. The quench is many orders of magnitude faster than any real melt's, and the glass has no hydrogen or pores, so a deposited film may be denser or lighter. This composition may crystallise, unmix or lose nitrogen when it is really melted.", "check_against_measurements": "None of these values has been checked against measurements.", "atoms_in_the_cell": {"Al": 3, "N": 5, "O": 48, "Sc": 2, "Si": 24}, "shows_crystalline_order": false, "formation_energy_ev_per_atom": -2.756, "r2scan_gap_ev": 3.816, "hse06_gap_ev": 4.882, "relaxation": {"converged": true, "steps": 12, "energy_change_ev": -0.159, "largest_force_left_ev_per_angstrom": 0.044}, "structure_from_the_learned_potential": {"cubic_cell_side_angstrom": 10.478, "positions_angstrom": {"Al": [[4.866, 9.743, 3.094], [6.805, 4.303, 1.674], [1.671, 8.748, 9.809]], "N": [[4.239, 3.975, 8.549], [3.701, 3.986, 5.969], [3.077, 9.877, 3.635], [6.945, 6.191, 2.095], [4.479, 5.595, 3.637]], "O": [[2.501, 2.098, 7.465], [5.427, 4.062, 0.644], [0.754, 0.9, 3.253], [2.451, 7.374, 3.311], [0.925, 3.208, 5.713], [7.784, 5.575, 6.96], [6.79, 5.861, 4.71], [2.608, 8.413, 8.393], [10.323, 3.884, 8.185], [4.188, 6.52, 7.194], [4.987, 1.302, 7.704], [4.806, 9.103, 7.141], [8.564, 1.504, 3.165], [2.687, 8.215, 5.787], [3.89, 6.026, 10.228], [3.017, 1.485, 1.984], [6.261, 5.68, 9.183], [4.837, 10.278, 1.174], [6.499, 3.237, 3.225], [0.511, 8.784, 4.374], [8.854, 1.821, 9.231], [8.555, 9.859, 4.896], [1.737, 7.369, 0.38], [5.983, 0.566, 3.387], [8.801, 8.148, 2.891], [5.938, 9.921, 9.354], [10.467, 3.358, 3.179], [8.059, 7.671, 8.655], [9.41, 4.855, 4.977], [8.988, 7.141, 0.492], [8.948, 7.374, 5.372], [7.001, 8.78, 1.034], [2.323, 10.114, 0.158], [1.929, 5.354, 7.54], [10.412, 8.928, 9.459], [9.481, 1.087, 6.599], [7.255, 1.762, 5.305], [7.1, 10.327, 7.039], [9.923, 1.685, 1.078], [1.61, 5.166, 4.242], [2.85, 1.872, 4.626], [2.484, 5.228, 1.838], [10.24, 6.405, 8.72], [1.475, 4.859, 10.041], [3.753, 1.699, 9.941], [8.055, 3.454, 0.835], [7.283, 0.919, 0.659], [5.556, 8.173, 3.46]], "Sc": [[5.345, 4.184, 4.75], [10.359, 1.981, 8.03]], "Si": [[2.387, 5.925, 0.402], [10.062, 1.868, 2.673], [2.505, 2.793, 5.909], [9.374, 8.588, 4.351], [2.812, 5.816, 3.304], [8.296, 5.923, 5.424], [2.379, 0.911, 3.385], [7.047, 1.716, 3.677], [8.498, 2.011, 0.289], [2.151, 8.597, 4.298], [3.534, 8.063, 7.156], [0.359, 4.184, 4.517], [9.516, 7.617, 9.514], [4.948, 4.861, 9.845], [7.354, 6.312, 8.281], [3.422, 0.649, 0.652], [0.735, 5.116, 8.625], [3.511, 5.016, 7.316], [3.89, 2.279, 8.432], [5.692, 10.297, 7.793], [7.915, 7.547, 1.649], [6.36, 10.115, 0.406], [8.13, 0.516, 5.986], [5.848, 6.593, 3.376]]}}, "structure_relaxed_by_dft": {"cubic_cell_side_angstrom": 10.478, "positions_angstrom": {"Al": [[4.851, 9.783, 3.12], [6.768, 4.322, 1.71], [1.704, 8.692, 9.808]], "N": [[4.254, 3.965, 8.522], [3.661, 4.055, 5.937], [3.057, 9.931, 3.643], [6.912, 6.207, 2.108], [4.478, 5.643, 3.648]], "O": [[2.568, 2.1, 7.386], [5.416, 4.051, 0.642], [0.753, 0.981, 3.222], [2.492, 7.428, 3.262], [0.932, 3.233, 5.625], [7.797, 5.567, 6.951], [6.789, 5.922, 4.723], [2.634, 8.391, 8.384], [10.444, 3.684, 8.245], [4.199, 6.514, 7.179], [5.046, 1.295, 7.669], [4.834, 9.103, 7.132], [8.557, 1.574, 3.144], [2.724, 8.218, 5.762], [3.893, 6.011, 10.171], [3.011, 1.504, 1.929], [6.321, 5.631, 9.203], [4.806, 10.245, 1.175], [6.469, 3.267, 3.28], [0.523, 8.793, 4.366], [8.596, 1.798, 9.26], [8.591, 9.91, 4.864], [1.721, 7.305, 0.359], [5.973, 0.602, 3.415], [8.791, 8.156, 2.903], [5.966, 9.945, 9.356], [10.447, 3.43, 3.106], [8.086, 7.636, 8.675], [9.408, 4.894, 4.954], [8.999, 7.116, 0.528], [8.951, 7.419, 5.393], [7.015, 8.78, 1.034], [2.288, 10.114, 0.136], [1.918, 5.358, 7.604], [10.445, 8.831, 9.415], [9.514, 1.052, 6.659], [7.293, 1.759, 5.325], [7.15, 10.285, 7.041], [9.884, 1.694, 1.027], [1.578, 5.247, 4.208], [2.893, 1.952, 4.553], [2.57, 5.224, 1.84], [10.145, 6.21, 8.797], [1.505, 4.773, 10.084], [3.748, 1.656, 9.872], [8.033, 3.484, 0.892], [7.204, 0.94, 0.765], [5.548, 8.213, 3.481]], "Sc": [[5.311, 4.248, 4.772], [10.211, 1.8, 8.258]], "Si": [[2.406, 5.879, 0.385], [10.051, 1.926, 2.627], [2.499, 2.828, 5.863], [9.386, 8.611, 4.345], [2.802, 5.857, 3.294], [8.302, 5.967, 5.417], [2.38, 0.967, 3.347], [7.049, 1.747, 3.703], [8.395, 2.02, 0.347], [2.164, 8.623, 4.29], [3.557, 8.069, 7.144], [0.354, 4.222, 4.464], [9.548, 7.529, 9.54], [4.951, 4.836, 9.834], [7.411, 6.267, 8.304], [3.406, 0.64, 0.612], [0.745, 4.984, 8.677], [3.487, 5.034, 7.322], [3.929, 2.258, 8.372], [5.731, 10.287, 7.787], [7.913, 7.543, 1.661], [6.338, 10.108, 0.429], [8.167, 0.521, 6.002], [5.844, 6.64, 3.389]]}}, "run_times": ["a learned potential's quench at 7 K/ps in LAMMPS, 4 melts to a run, 4 runs (400 atoms): 5,335 to 5,627 s each on 4 vCPUs (AMD EPYC).", "a learned potential's quench of 6 small cells in LAMMPS (82 atoms): 300 s on 4 vCPUs (AMD EPYC).", "r²SCAN relaxation, 6 runs (80 to 82 atoms): 27 to 98 s each on 16 vCPUs (AMD EPYC, Intel Xeon).", "r²SCAN single point, 6 runs (80 to 82 atoms): 5 to 24 s each on 16 vCPUs (AMD EPYC, Intel Xeon).", "HSE06 single point, 6 runs (80 to 82 atoms): 15 to 25 s each on 16 vCPUs (AMD EPYC, Intel Xeon)."]}